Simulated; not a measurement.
{"formula": "TaNb9", "space_group": "P4/mmm", "property": "orbital make-up of the electronic states", "method": {"name": "r²SCAN, with Löwdin's projections of the states", "program": "our DFT code", "known_error": "In our tests on 61 crystals, our DFT code and VASP agreed within 0.05 eV on a centre and 1 point on a share nine times in ten, but another choice of orbitals often changes a share by 10 to 60% of itself, and typically moves a centre by 0.1 eV, or by 0.3 for an early metal's d and 0.7 for a metal's p."}, "notes": ["Our DFT code projects the states on free atoms' orbitals, made orthogonal by Löwdin's method, and our own script averages over energy, so counts and shares are approximate.", "A shell's centre is the mean energy of the middle 80% of its filled states, over all its element's atoms, and its marks are the means around their 10% and 90% points. Its count includes its share of the bonds, so a formally empty shell has one too.", "Energies are from the Fermi level, and states are counted down to −17 eV. A shell may have gaps between its marks, so its centre is a mean and needn't be a level. Weight in a distant band can pull a mark far out, and the centre too.", "Densities of states are of both spins, and are converged to about 5%, except beside narrow peaks and in dips. Those at the Fermi level are averaged over about 0.1 eV, so beside a steep edge they take in its tail.", "The rest of the states lies in shells that aren't named, such as most elements' outer s, or in no orbital, as between the atoms. Most metals' empty p shells aren't projected on, so their neighbours' counts and shares take in part of that weight.", "These states are calculated without spin–orbit coupling, which would split Ta 5d."], "values": {"filled_shells": {"Ta 5d": {"electrons_per_atom": 3.9, "centre_eV": -1.66, "lower_mark_eV": -3.4, "upper_mark_eV": -0.3}, "Nb 4d": {"electrons_per_atom": 4.2, "centre_eV": -1.64, "lower_mark_eV": -3.3, "upper_mark_eV": -0.3}}, "states_at_the_fermi_level_per_eV_per_atom": 1.38, "mean_states_per_eV_per_atom_in_ranges_from_the_fermi_level": {"−1.5 to 0 eV": 1.53, "−0.3 to 0 eV": 1.8, "0 to 0.3 eV": 1.18, "0 to 1.5 eV": 0.64}, "shares_at_the_fermi_level_percent": {"Nb 4d": 77, "Ta 5d": 8, "the rest": 14}, "states_at_the_fermi_level_per_eV_per_atom_of_its_element": {"Ta 5d": 1.16, "Nb 4d": 1.19}}, "structure": {"cell": {"a": 3.301, "c": 16.536}, "sites": [["Ta", "1a", 0, 0, 0], ["Nb", "1d", 0.5, 0.5, 0.5], ["Nb", "2g", 0, 0, 0.1999], ["Nb", "2g", 0, 0, 0.4], ["Nb", "2h", 0.5, 0.5, 0.1006], ["Nb", "2h", 0.5, 0.5, 0.3]], "relaxed_in": "r²SCAN", "starting_structure": "a guess, made by putting other elements into another crystal's structure, and relaxing or resizing it with learned potentials"}, "ground_state": {"method": "r²SCAN", "program": "our DFT code", "energy_above_hull_meV_per_atom": 2, "magnetic_order": "none"}, "notes_on_the_results": {"notes": ["Within 1.5 eV of the Fermi level the density of states, per eV and atom and averaged over about 0.1 eV, is highest (2.18) at −1.45 eV. It stays above half of that from −1.73 to +0.23 eV, which reaches beyond those 1.5 eV. Within 1.5 eV of the Fermi level it is lowest (0.35) at +1.15 eV."]}, "run_times": {"this_property": ["Our DFT code, r²SCAN single point with density of states (10 atoms, 363 k-points, 1,600-point k-mesh for the density of states): 19 s on 16 vCPUs (AMD EPYC)."]}}